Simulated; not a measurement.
{"formula": "Bi6Ti3MoO18", "space_group": "P1", "property": "band gap", "method": {"name": "HSE06, without phonons or spin–orbit coupling, but for the values that name the coupling", "program": "dft", "known_error": "In our tests on 25 oxides of early transition metals to which it gave 2 to 4 eV, HSE06 missed the measured gap, mostly an edge of absorption, by 0.4 eV on average, and was usually too wide."}, "notes": ["HSE06's band edges were sought on its k-mesh, at points where the ground state's bands lie at or near their edges, and where its own levels pointed to a narrower gap. So a place that symmetry doesn't fix is usually taken from those bands, and is only rough.", "The change that spin–orbit coupling makes to the gap is from HSE06 made self-consistent with it.", "Coordinates of k are in the reciprocal axes of the conventional cell."], "structure": {"cell": {"a": 5.38, "b": 5.434, "c": 12.857, "alpha": 90.22, "beta": 101.76, "gamma": 89.95}, "sites": [["Bi", "1a", 0, 0, 0], ["Bi", "1a", 0.0545, 0.4996, 0.2022], ["Bi", "1a", 0.2609, 0.5013, 0.5866], ["Bi", "1a", 0.4579, 0.5191, -0.0007], ["Bi", "1a", 0.5963, 0.0157, 0.2058], ["Bi", "1a", 0.7419, 0.0021, 0.591], ["Ti", "1a", 0.1697, 0.9506, 0.4245], ["Ti", "1a", 0.3489, 0.9668, 0.775], ["Ti", "1a", 0.6781, 0.4482, 0.4249], ["Mo", "1a", 0.8446, 0.455, 0.7784], ["O", "1a", 0.0402, 0.697, 0.7415], ["O", "1a", 0.0539, 0.9522, 0.2866], ["O", "1a", 0.1076, 0.2085, 0.7429], ["O", "1a", 0.2596, 0.7307, 0.1021], ["O", "1a", 0.2782, 0.2347, 0.1023], ["O", "1a", 0.3381, 0.9033, 0.6142], ["O", "1a", 0.3534, 0.9151, 0.917], ["O", "1a", 0.3848, 0.6358, 0.4396], ["O", "1a", 0.4783, 0.1362, 0.4416], ["O", "1a", 0.5641, 0.6299, 0.7829], ["O", "1a", 0.6479, 0.1406, 0.7822], ["O", "1a", 0.6567, 0.4332, 0.2865], ["O", "1a", 0.6953, 0.4066, 0.6119], ["O", "1a", 0.7635, 0.7346, 0.1023], ["O", "1a", 0.7818, 0.2368, 0.1035], ["O", "1a", 0.9192, 0.709, 0.4693], ["O", "1a", 0.9738, 0.21, 0.4705], ["O", "1a", 0.9813, 0.438, 0.918]], "relaxed_in": "r²SCAN", "starting_structure": "a guess, made by putting other elements into another crystal's structure, and relaxing or resizing it with learned potentials"}, "values": {"band_gap_eV": 3.21, "gap_type": "indirect", "valence_top_at": "zone-boundary point k = (0.5, 0.5, 0)", "conduction_bottom_at": "Γ", "least_direct_gap_eV": 3.34, "least_direct_gap_at": "near k = (0.21, 0, −0.1)", "band_gap_with_spin_orbit_eV": 3.21, "least_direct_gap_with_spin_orbit_eV": 3.29}, "ground_state": {"method": "r²SCAN", "program": "dft", "energy_above_hull_meV_per_atom": 5, "band_gap_eV": 2.42, "band_gap_with_spin_orbit_eV": 2.41, "magnetic_order": "none"}, "run_times": {"this_property": ["HSE06 single point with band energies, 2 runs (28 atoms): 49 s (12 k-points, bands at 4 k-points) and 2.1 min (30 k-points, bands at 9 k-points) on 16 vCPUs (AMD EPYC).", "HSE06+SOC single point with band energies (28 atoms, 12 k-points, bands at 4 k-points): 4.3 min on 32 vCPUs (AMD EPYC).", "Together these used 3.1 vCPU-hours."]}}